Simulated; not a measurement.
{"formula": "Cs3Ru2As3", "space_group": "P2_1/m", "property": "Bader charges", "method": {"name": "r²SCAN+rVV10, with Bader's analysis of the density", "program": "our DFT code", "known_error": "In our tests on over 100 crystals, our DFT code's and VASP's mean charges of an element differed by 0.01 e in the median, and by about 0.3 e at most, in perchlorates, where our DFT code's match a calculation with all the electrons."}, "notes": ["Sites are numbered by element in the order of the structure's list, and are given only where an element's atoms differ by 0.05 e or more.", "A Bader charge is not an oxidation state: in a salt it's usually smaller, and in an alloy it also counts how the atoms share the space.", "Our own script averages the atoms' charges, and gives any maximum of the density on a bond between two like atoms of a non-metal or metalloid to those atoms.", "Electrons between the atoms, as in an electride, count as an atom's unless the density has a maximum there."], "values": {"mean_charges_e": {"Cs": 0.67, "Ru": -0.09, "As": -0.62}, "charges_of_unlike_sites_e": {"As1": -0.78, "As2": -0.71, "As3": -0.37}, "mean_basin_volumes_Å3": {"Cs": 35.0, "Ru": 19.6, "As": 29.3}}, "structure": {"cell": {"a": 7.984, "b": 5.844, "c": 10.531, "beta": 109.13}, "sites": [["Cs", "2e", 0.0297, 0.25, 0.3988], ["Cs", "2e", 0.6551, 0.25, 0.056], ["Cs", "2e", 0.9669, 0.25, 0.8527], ["Ru", "4f", 0.4919, -0.0002, 0.3609], ["As", "2e", 0.3104, 0.25, 0.1949], ["As", "2e", 0.3385, 0.25, 0.7239], ["As", "2e", 0.6733, 0.25, 0.5369]], "relaxed_in": "r²SCAN+rVV10", "starting_structure": "a guess, made by putting other elements into another crystal's structure, and relaxing or resizing it with learned potentials"}, "ground_state": {"method": "r²SCAN+rVV10", "program": "our DFT code", "energy_above_hull_meV_per_atom": 0, "magnetic_order": "none"}, "run_times": {"this_property": ["Our DFT code, r²SCAN+rVV10 single point with Bader charges (16 atoms, 210 k-points): 50 s on 16 vCPUs (Intel Xeon)."]}}